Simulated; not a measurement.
{"formula": "YAg2Al5", "space_group": "Immm", "property": "plasma frequency and Fermi velocity", "method": {"name": "r²SCAN", "program": "The DFT code and BoltzTraP2 26.3.1", "known_error": "In our tests on 28 metals, its plasma frequencies missed the measured ones by 13% in the median and were mostly too high, most of all in the magnets Fe and FeSn, at 1.7 and 2.6 times the measured."}, "notes": ["BoltzTraP2 interpolated the bands from 645 irreducible k-points. The sums over the Fermi surface are at 300 K, without spin–orbit coupling. The plasma frequency is Drude's, unscreened. All electrons are taken to have one mean free path λ, which isn't calculated. Correlations that make electrons heavier are left out."], "structure": {"cell": {"a": 4.04, "b": 7.443, "c": 9.933}, "sites": [["Y", "2a", 0, 0, 0], ["Ag", "4j", 0.5, 0, 0.2405], ["Al", "2d", 0.5, 0, 0.5], ["Al", "8l", 0, 0.186, 0.3594]], "relaxed_in": "r²SCAN", "starting_structure": "a guess, made by putting other elements into a known structure and scaling its cell"}, "values": {"plasma_frequency_eV": 4.73, "rms_fermi_velocity_1e5_m_per_s": 7.77, "resistivity_times_mean_free_path_1e-16_ohm_m2": 18.0, "lowest_plasma_frequency_eV": 3.94, "highest_plasma_frequency_eV": 5.6, "resistivity_times_mean_free_path_along_best_axis_1e-16_ohm_m2": 13.8, "resistivity_times_mean_free_path_along_worst_axis_1e-16_ohm_m2": 23.5}, "ground_state": {"method": "r²SCAN", "program": "dft", "energy_above_hull_meV_per_atom": 58, "magnetic_order": "none"}, "notes_on_the_results": {"notes": ["The plasma frequency is 5.60 eV along a, 4.51 along c and 3.94 along b, with a root mean square of 4.73. On their own k-mesh, these sums have 0.26 states per eV and atom at the Fermi level.", "The resistivity times λ is 13.8 × 10⁻¹⁶ Ω m² along a, 19.6 along c and 23.5 along b, with a harmonic mean of 18.0."]}, "run_times": {"this_property": ["r²SCAN single point with band energies (8 atoms, 288 k-points, bands at 98 k-points): 10 s on 4 vCPUs (AMD EPYC).", "r²SCAN single point with band energies, 4 runs (8 atoms, 288 k-points): from 7 s (bands at 244 k-points) to 12 s (bands at 320 k-points) on 16 vCPUs (AMD EPYC), summing to 36 s.", "BoltzTraP2, band interpolation and Boltzmann transport, 3 runs (8 atoms, 5 bands): from 7 s (98 irreducible k-points) to 11 s (645 irreducible k-points) on 4 vCPUs (AMD EPYC), summing to 25 s.", "Together these used 12 vCPU-minutes."]}}